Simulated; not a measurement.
{"material": "P6₃/mmc Dy(10-10) on Pbca HfO₂(010)", "family": "metals on semiconductors and insulators", "design": {"substrate": "HfO2 Pbca", "film": "Dy", "fit": 1}, "method": "One abrupt interface between two stoichiometric slabs in vacuum, at 0 K, with the film strained to the substrate. Indices are on the axes of each space group's standard setting. Each crystal was relaxed beforehand in r²SCAN+rVV10 in VASP. The learned potential PET-MAD ranked its faces and endings, and with D3 chose the arrangement, and but for magnetic metals and some other magnets set the film's thinning and inner displacements and each slab's far face, which DFT holds as they are. r²SCAN+rVV10 in our DFT code (PAW, 480 eV, dipole correction) relaxed up to 6 Å on each side of the interface, and the same atoms of each slab alone, for up to three pairs of endings. The values are those of the pair with the highest work of separation less the cost of its two cuts, which is the potential's less what the bare slabs gain in DFT. Band edges are those of the unstrained bulk crystals in HSE06, plus any spin–orbit shift from r²SCAN in VASP, lined up by the atoms' potentials in each slab's middle, and followed to the interface along any field there.", "check_against_measurements": {"summary": "The barriers were compared with published measurements on 249 pairs, whatever face was measured and with a pair's two barriers related by its measured gap, and were 0.45 eV off for electrons and 0.53 for holes (root mean square), with the largest misses on wide gaps. Their differences between two substrates under one metal beat predicting none, though for electrons only narrowly without the gaps of over 5 eV, but those between two metals on one substrate didn't: they were 0.44 eV off against 0.38, though 70% of those measured at 0.2 eV or more had the right sign. The works were compared with those of 62 pairs, mostly from liquid drops on ceramics or glass and then raised by 28% (the median by which the solid metals' calculated surface energies exceed their liquids' measured surface tensions), and were 0.76 J/m² too high on average, most of all on nitrides, SiC and diamond, and their differences were worse than predicting none (1.04 against 0.54 J/m²). The dipole is unchecked. Where two metals' barriers were calculated to differ by 0.65 eV or more, the measured difference was typically a third of that, so a ranking of metals is the calculation's, and may not hold in real contacts. The 25 electron barriers that were calculated at 0.6 eV or less, with 1.5 eV or more for holes, were 0.5 eV too low on average. About a fifth of the library was added after this comparison: most of its magnets, ordered alloys and semimetals, every crystal of over 24 atoms, and those with Pr, Nd or a noble gas. Eleven electron barriers with those metals, seven of them Cr's, were then 0.77 eV off, or 0.43 without Cr on BN, which was 2.2 eV too low. Three more were stopped unfinished.", "properties": {"electron barrier": {"bar": "missed, with an error in a change of substrate of 0.63 eV, against a bar of 0.40 and 1.31 for predicting no change", "least_change_taken_as_resolved": "0.65 eV"}, "hole barrier": {"bar": "missed, with an error in a change of substrate of 0.80 eV, against a bar of 0.40 and 1.71 for predicting no change", "least_change_taken_as_resolved": "0.8 eV"}}, "failed": {"a barrier's change between two metals on one substrate": "an error of 0.44 eV, against a bar of 0.40 and 0.38 for predicting no change", "work of separation": "an error in a change of 1.04 J/m², against a bar of 0.45 and 0.54 for predicting no change"}}, "known_limit": "Against measurements of liquid metals on crystals with a gap, this method's works of separation did worse than predicting no change. They are those of ideal, clean faces, and can be many times the measured ones, above all on diamond, SiC and nitrides. Where our DFT code holds a lanthanide's 4f shell in the core, it uses pslibrary's PAW files with an added f projector. That projector was set by agreement with VASP, so a repeat in VASP isn't wholly independent.", "warnings": ["The 4f electrons of Dy are held in the core, as for a trivalent atom, by pslibrary's PAW files with an added f projector that was set by agreement with VASP.", "Nothing tests how far the two crystals would react in time, or whether this interface could be grown. Other faces, endings or oxygen contents can give very different values."], "caution": "Some of these results are doubtful; see the notes after them.", "substrate": {"formula": "HfO2", "space_group": "Pbca", "lattice_lengths_A": [5.037, 9.968, 5.214], "face": "(010)", "cells_in_the_ending": 1, "outer_planes_before_relaxing": "O₂, Hf₂ at 0.9 Å, O₂ at 1.8 Å, O₂ at 2.3 Å", "on_the_relaxed_bare_face": "each element's outermost atom lies at a depth of 0.0 Å for O and 1.0 Å for Hf", "hse06_gap_eV": 6.01, "r2scan_rvv10_gap_without_spin_orbit_coupling_eV": 4.88, "spin_orbit_coupling_included": true, "bare_ionisation_energy_eV": 8.65, "bare_electron_affinity_eV": 2.64}, "film": {"formula": "Dy", "space_group": "P6_3/mmc", "lattice_lengths_A": [3.62, 3.62, 5.563], "face": "(10-10)", "cells_in_the_ending": 1, "outer_planes_before_relaxing": "Dy, Dy at 1.0 Å", "note": "The lattice lengths are the unstrained crystal's, and the bare levels the strained film's.", "bare_work_function_eV": 3.49}, "fit": "4 cells of Dy(10-10) on 3 of HfO₂(010), with [1-210] along [10-1], in 78.8 Å² and 176 atoms; the film is strained by +1.0% and −3.2% in the plane and +0.6% along its normal", "values": {"electron_barrier_eV": 1.25, "hole_barrier_eV": 4.76, "work_of_separation_J_per_m2": 2.54, "shortest_distance_across_A": 2.21, "interface_dipole_eV": -0.41}, "standard_errors": {}, "definitions": {"electron_barrier_eV": "The substrate's conduction edge less the Fermi level.", "hole_barrier_eV": "The Fermi level less the substrate's valence edge.", "work_of_separation_J_per_m2": "The energy to part the interface into two relaxed slabs, with the film still strained.", "shortest_distance_across_A": "The shortest distance between an atom of the substrate and one of the film.", "interface_dipole_eV": "How far joining raises the film's levels against the substrate's, from where a common vacuum level puts them."}, "search": ["the learned potential PET-MAD, with D3's dispersion, relaxed 32 placings, and has a work of separation of 2.60 J/m² for this one", "HfO₂ ends, before relaxing and in one cell of its face, in O₂, Hf₂ at 0.9 Å, O₂ at 1.8 Å, O₂ at 2.3 Å", "Dy ends, before relaxing and in one cell of its face, in Dy, Dy at 1.0 Å", "the potential has no spin, and was given Y in place of Dy"], "other_endings": [], "bonding": "shortest distance across 2.21 Å (Dy–O, the film's atom first); contacts within 1.17 times their covalent radii and 0.7 Å of both atoms' shortest: Dy–O 20.3 per nm² at 2.21–2.77 Å", "structure": {"cell_A": [[5.037, 5.214, 0.0], [-10.074, 5.214, 0.0], [0.0, 0.0, 44.8]], "symbols": "O O Hf Hf O O O O Hf Hf O O O O Hf Hf O O O O Hf Hf O O O O Hf Hf O O O O Hf Hf O O O O Hf Hf O O O O Hf Hf O O O O Hf Hf O O O O Hf Hf O O O O Hf Hf O O O O Hf Hf O O O O Hf Hf O O O O Hf Hf O O O O Hf Hf O O O O Hf Hf O O O O Hf Hf O O O O Hf Hf O O O O Hf Hf O O O O Hf Hf O O O O Hf Hf O O O O Hf Hf O O O O Hf Hf O O O O Hf Hf O O Dy Dy Dy Dy Dy Dy Dy Dy Dy Dy Dy Dy Dy Dy Dy Dy Dy Dy Dy Dy Dy Dy Dy Dy Dy Dy Dy Dy Dy Dy Dy Dy", "substrate_atoms": 144, "positions_from_the_learned_potential_A": [[-5.5, 4.41, 6.8], [-2.98, 8.63, 6.79], [-1.35, 8.16, 7.8], [-8.9, 4.88, 7.8], [-2.55, 6.41, 8.61], [-5.07, 6.62, 8.61], [-7.52, 3.92, 9.22], [-5.0, 3.9, 9.22], [-3.77, 7.59, 10.06], [-1.25, 5.45, 10.06], [-4.4, 5.87, 11.0], [-1.88, 7.16, 11.0], [-6.9, 4.57, 11.82], [-4.38, 8.46, 11.82], [-1.23, 8.0, 12.76], [-8.79, 5.03, 12.76], [-0.01, 6.46, 13.67], [-2.53, 6.58, 13.67], [-5.02, 9.19, 14.14], [-2.51, 9.06, 14.14], [-3.81, 7.64, 15.05], [-1.29, 5.4, 15.05], [-3.18, 5.86, 15.99], [-0.66, 7.18, 15.99], [-5.7, 4.57, 16.81], [-3.18, 8.47, 16.81], [-1.29, 8.0, 17.74], [-8.84, 5.03, 17.74], [-2.51, 6.46, 18.65], [-5.02, 6.58, 18.65], [-7.57, 3.97, 19.12], [-5.05, 3.85, 19.12], [-3.75, 7.64, 20.04], [-1.23, 5.4, 20.04], [-4.46, 5.92, 21.08], [-1.92, 7.13, 21.04], [-6.92, 4.54, 21.8], [-4.39, 8.46, 21.83], [-1.22, 8.0, 22.72], [-8.73, 5.02, 22.7], [0.03, 6.56, 23.68], [-2.48, 6.52, 23.74], [-4.94, 9.22, 24.15], [-2.43, 9.03, 24.23], [-3.73, 7.67, 25.18], [-1.16, 5.39, 25.0], [-2.44, 6.5, 26.32], [0.45, 6.14, 26.18], [-5.5, 9.62, 6.8], [2.06, 3.42, 6.79], [-6.38, 8.16, 7.8], [1.17, 4.88, 7.8], [-7.59, 6.41, 8.61], [-0.03, 1.41, 8.61], [2.56, 3.92, 9.22], [-5.0, 9.11, 9.22], [1.27, 2.38, 10.06], [-6.28, 5.45, 10.06], [0.63, 0.66, 11.0], [-6.92, 7.16, 11.0], [3.17, 4.57, 11.82], [0.65, 3.25, 11.82], [-6.27, 8.0, 12.76], [1.29, 5.03, 12.76], [-5.05, 6.46, 13.67], [-7.57, 6.58, 13.67], [0.01, 3.97, 14.14], [2.53, 3.85, 14.14], [1.23, 2.42, 15.05], [-6.33, 5.4, 15.05], [-8.22, 5.86, 15.99], [-5.7, 7.18, 15.99], [4.37, 4.57, 16.81], [1.86, 3.25, 16.81], [-6.33, 8.0, 17.74], [1.23, 5.03, 17.74], [-7.54, 6.46, 18.65], [0.01, 1.36, 18.65], [2.51, 3.97, 19.12], [-5.05, 9.06, 19.12], [1.29, 2.42, 20.04], [-6.27, 5.4, 20.04], [0.63, 0.66, 21.02], [-6.95, 7.14, 21.07], [3.17, 4.54, 21.86], [0.62, 3.29, 21.79], [-6.22, 7.96, 22.75], [1.33, 5.04, 22.71], [-5.0, 6.55, 23.91], [-7.49, 6.46, 23.74], [0.1, 3.98, 24.13], [2.62, 3.8, 24.24], [1.26, 2.38, 24.96], [-6.24, 5.33, 25.18], [-7.71, 6.3, 26.32], [-5.08, 6.47, 26.61], [-0.46, 4.41, 6.8], [-2.98, 3.42, 6.79], [-1.35, 2.94, 7.8], [-3.86, 4.88, 7.8], [2.49, 6.41, 8.61], [-0.03, 6.62, 8.61], [-2.48, 3.92, 9.22], [0.04, 3.9, 9.22], [-3.77, 2.38, 10.06], [3.79, 5.45, 10.06], [0.63, 5.87, 11.0], [-1.88, 1.95, 11.0], [-1.86, 4.57, 11.82], [-4.38, 3.25, 11.82], [-1.23, 2.79, 12.76], [-3.75, 5.03, 12.76], [-0.01, 1.24, 13.67], [-2.53, 1.36, 13.67], [-5.02, 3.97, 14.14], [-2.51, 3.85, 14.14], [-3.81, 2.42, 15.05], [3.75, 5.4, 15.05], [1.86, 5.86, 15.99], [-0.66, 1.96, 15.99], [-0.66, 4.57, 16.81], [-3.18, 3.25, 16.81], [-1.29, 2.79, 17.74], [-3.81, 5.03, 17.74], [2.53, 6.46, 18.65], [0.01, 6.58, 18.65], [-2.53, 3.97, 19.12], [-0.01, 3.85, 19.12], [-3.75, 2.42, 20.04], [3.81, 5.4, 20.04], [0.62, 5.89, 21.04], [-1.93, 1.9, 21.08], [-1.89, 4.55, 21.8], [-4.4, 3.29, 21.79], [-1.22, 2.81, 22.72], [-3.72, 5.07, 22.73], [0.04, 1.3, 23.6], [-2.51, 1.31, 23.87], [-4.97, 4.01, 24.09], [-2.43, 3.86, 24.17], [-3.84, 2.54, 25.0], [3.86, 5.4, 24.93], [3.44, 4.99, 26.86], [-0.31, 1.79, 26.12], [1.15, 5.12, 38.01], [-1.99, 5.77, 36.87], [-0.1, 3.82, 34.89], [-0.73, 7.08, 33.8], [1.14, 5.12, 31.56], [-4.46, 3.2, 30.65], [-0.23, 3.57, 28.12], [-0.8, 7.32, 27.65], [-5.14, 6.42, 38.01], [1.78, 1.86, 36.87], [-6.4, 5.12, 34.89], [3.05, 3.17, 33.8], [-5.13, 6.43, 31.69], [4.31, 4.46, 30.69], [-6.36, 5.13, 28.65], [-6.77, 8.14, 27.42], [-1.36, 2.51, 38.01], [-4.51, 3.16, 36.87], [2.42, 6.43, 34.89], [-3.25, 4.47, 33.8], [-1.38, 2.49, 31.54], [-1.93, 5.73, 30.56], [2.29, 6.33, 28.27], [-3.37, 4.72, 27.54], [-2.62, 9.03, 38.01], [4.3, 4.46, 36.87], [-3.88, 7.73, 34.89], [0.53, 0.56, 33.8], [-2.6, 9.03, 31.69], [1.74, 1.9, 30.52], [-3.87, 7.71, 28.68], [-9.44, 5.54, 27.57]], "relaxed_positions_A": [[-5.5, 4.41, 6.8], [-2.98, 8.63, 6.79], [-1.35, 8.16, 7.8], [-8.9, 4.88, 7.8], [-2.55, 6.41, 8.61], [-5.07, 6.62, 8.61], [-7.52, 3.92, 9.22], [-5.0, 3.9, 9.22], [-3.77, 7.59, 10.06], [-1.25, 5.45, 10.06], [-4.4, 5.87, 11.0], [-1.88, 7.16, 11.0], [-6.9, 4.57, 11.82], [-4.38, 8.46, 11.82], [-1.23, 8.0, 12.76], [-8.79, 5.03, 12.76], [-0.01, 6.46, 13.67], [-2.53, 6.58, 13.67], [-5.02, 9.19, 14.14], [-2.51, 9.06, 14.14], [-3.81, 7.64, 15.05], [-1.29, 5.4, 15.05], [-3.18, 5.86, 15.99], [-0.66, 7.18, 15.99], [-5.7, 4.57, 16.81], [-3.18, 8.47, 16.81], [-1.29, 8.0, 17.74], [-8.84, 5.03, 17.74], [-2.51, 6.46, 18.65], [-5.02, 6.58, 18.65], [-7.57, 3.97, 19.12], [-5.05, 3.85, 19.12], [-3.75, 7.64, 20.04], [-1.23, 5.4, 20.04], [-4.42, 5.89, 21.02], [-1.86, 7.16, 20.97], [-6.89, 4.55, 21.76], [-4.34, 8.44, 21.83], [-1.21, 8.01, 22.72], [-8.75, 5.04, 22.71], [0.01, 6.44, 23.53], [-2.49, 6.5, 23.61], [-4.95, 9.26, 24.27], [-2.49, 9.09, 24.08], [-3.6, 7.66, 25.04], [-1.22, 5.37, 24.94], [-2.78, 6.12, 26.25], [0.44, 6.0, 26.1], [-5.5, 9.62, 6.8], [2.06, 3.42, 6.79], [-6.38, 8.16, 7.8], [1.17, 4.88, 7.8], [-7.59, 6.41, 8.61], [-0.03, 1.41, 8.61], [2.56, 3.92, 9.22], [-5.0, 9.11, 9.22], [1.27, 2.38, 10.06], [-6.28, 5.45, 10.06], [0.63, 0.66, 11.0], [-6.92, 7.16, 11.0], [3.17, 4.57, 11.82], [0.65, 3.25, 11.82], [-6.27, 8.0, 12.76], [1.29, 5.03, 12.76], [-5.05, 6.46, 13.67], [-7.57, 6.58, 13.67], [0.01, 3.97, 14.14], [2.53, 3.85, 14.14], [1.23, 2.42, 15.05], [-6.33, 5.4, 15.05], [-8.22, 5.86, 15.99], [-5.7, 7.18, 15.99], [4.37, 4.57, 16.81], [1.86, 3.25, 16.81], [-6.33, 8.0, 17.74], [1.23, 5.03, 17.74], [-7.54, 6.46, 18.65], [0.01, 1.36, 18.65], [2.51, 3.97, 19.12], [-5.05, 9.06, 19.12], [1.29, 2.42, 20.04], [-6.27, 5.4, 20.04], [0.67, 0.64, 20.95], [-6.86, 7.2, 20.96], [3.2, 4.54, 21.83], [0.6, 3.26, 21.76], [-6.2, 7.94, 22.78], [1.31, 4.99, 22.68], [-5.0, 6.58, 23.94], [-7.63, 6.62, 23.43], [0.03, 3.91, 24.1], [2.59, 3.83, 24.19], [1.28, 2.34, 24.87], [-6.18, 4.72, 25.59], [-7.69, 6.12, 26.0], [-5.29, 5.78, 27.17], [-0.46, 4.41, 6.8], [-2.98, 3.42, 6.79], [-1.35, 2.94, 7.8], [-3.86, 4.88, 7.8], [2.49, 6.41, 8.61], [-0.03, 6.62, 8.61], [-2.48, 3.92, 9.22], [0.04, 3.9, 9.22], [-3.77, 2.38, 10.06], [3.79, 5.45, 10.06], [0.63, 5.87, 11.0], [-1.88, 1.95, 11.0], [-1.86, 4.57, 11.82], [-4.38, 3.25, 11.82], [-1.23, 2.79, 12.76], [-3.75, 5.03, 12.76], [-0.01, 1.24, 13.67], [-2.53, 1.36, 13.67], [-5.02, 3.97, 14.14], [-2.51, 3.85, 14.14], [-3.81, 2.42, 15.05], [3.75, 5.4, 15.05], [1.86, 5.86, 15.99], [-0.66, 1.96, 15.99], [-0.66, 4.57, 16.81], [-3.18, 3.25, 16.81], [-1.29, 2.79, 17.74], [-3.81, 5.03, 17.74], [2.53, 6.46, 18.65], [0.01, 6.58, 18.65], [-2.53, 3.97, 19.12], [-0.01, 3.85, 19.12], [-3.75, 2.42, 20.04], [3.81, 5.4, 20.04], [0.68, 5.84, 20.95], [-1.88, 1.93, 21.0], [-1.89, 4.56, 21.78], [-4.36, 3.26, 21.78], [-1.29, 2.81, 22.72], [-3.78, 5.09, 22.76], [-0.05, 1.28, 23.59], [-2.56, 1.3, 23.75], [-5.0, 4.01, 24.04], [-2.53, 3.86, 24.12], [-3.95, 2.42, 24.99], [3.75, 5.45, 24.95], [3.59, 4.65, 26.85], [-0.15, 1.53, 26.15], [1.16, 4.69, 37.82], [-1.99, 5.34, 36.68], [-0.1, 3.39, 34.71], [-0.72, 6.65, 33.61], [1.15, 4.65, 31.44], [-4.38, 2.71, 30.5], [-0.42, 2.87, 27.97], [-1.05, 7.15, 27.46], [-5.13, 5.99, 37.82], [1.79, 1.43, 36.68], [-6.39, 4.69, 34.71], [3.05, 2.74, 33.61], [-5.12, 6.01, 31.59], [4.28, 4.06, 30.45], [-6.39, 4.75, 28.89], [-6.76, 7.72, 27.33], [-1.36, 2.08, 37.82], [-4.51, 2.73, 36.68], [2.42, 6.0, 34.71], [-3.24, 4.04, 33.61], [-1.38, 2.08, 31.44], [-1.9, 5.4, 30.45], [1.82, 5.56, 27.82], [-3.39, 4.32, 27.54], [-2.62, 8.6, 37.82], [4.31, 4.03, 36.68], [-3.87, 7.3, 34.71], [0.54, 0.13, 33.61], [-2.63, 8.61, 31.55], [1.69, 1.54, 30.46], [-3.95, 7.23, 28.51], [-9.27, 5.03, 27.34]], "largest_force_eV_per_A": 0.051}, "notes_on_the_results": {"warnings": ["The joined cell has rearranged, moving an atom of O in HfO₂ by 2.3 Å, and another search could end elsewhere.", "The crystals have begun to react or mix, and the values include that. These atoms have lost at least half of their shortest bonds to their own crystal, and are bonded to the other: 2 O of HfO₂ (from Hf to Dy)."]}, "run_times": ["structure search with the learned potential PET-MAD and D3 (176 atoms): 312 s on 16 vCPUs (AMD EPYC).", "r²SCAN+rVV10 potentials and edges of a bulk crystal in our DFT code (24 atoms): 12 s on 16 vCPUs (Intel Xeon).", "HSE06 band edges of a bulk crystal in our DFT code (24 atoms): 25 s on 60 vCPUs (AMD EPYC).", "r²SCAN+rVV10 relaxation of a slab in our DFT code, 4 runs (32 to 176 atoms): 75 to 2,226 s each on 16 vCPUs (Intel Xeon).", "r²SCAN+rVV10 single point of a slab in our DFT code (176 atoms): 810 s on 60 vCPUs (Intel Xeon).", "r²SCAN+rVV10 single point of a slab in our DFT code, 2 runs (32 to 144 atoms): 187 to 461 s each on 16 vCPUs (Intel Xeon)."]}